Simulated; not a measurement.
{"formula": "HgP15", "space_group": "P-1", "property": "Bader charges", "method": {"name": "r²SCAN+rVV10, with Bader's analysis of the density", "program": "our DFT code", "known_error": "In our tests on over 100 crystals, our DFT code's and VASP's mean charges of an element differed by 0.01 e in the median, and by about 0.3 e at most, in perchlorates, where our DFT code's match a calculation with all the electrons."}, "notes": ["Sites are numbered by element in the order of the structure's list, and are given only where an element's atoms differ by 0.05 e or more.", "A Bader charge is not an oxidation state: in a salt it's usually smaller, and in an alloy it also counts how the atoms share the space.", "Our own script averages the atoms' charges, and gives any maximum of the density on a bond between two like atoms of a non-metal or metalloid to those atoms.", "The values leave out spin–orbit coupling."], "caution": "The crystal's structure or ground state is in some doubt; see the notes after the results.", "values": {"mean_charges_e": {"Hg": 0.17, "P": -0.01}, "charges_of_unlike_sites_e": {"P1": -0.01, "P2": -0.02, "P3": 0.02, "P4": 0.0, "P5": -0.08, "P6": -0.01, "P7": 0.03, "P8": -0.02, "P9": 0.01, "P10": -0.02, "P11": 0.01, "P12": -0.02, "P13": 0.0, "P14": -0.04, "P15": -0.03}, "mean_basin_volumes_Å3": {"Hg": 27.6, "P": 20.5}}, "structure": {"cell": {"a": 7.074, "b": 9.18, "c": 11.345, "alpha": 97.79, "beta": 102.09, "gamma": 107.83}, "sites": [["Hg", "2i", 0.2403, 0.2088, 0.4784], ["P", "2i", -0.0039, 0.3329, 0.9131], ["P", "2i", 0.0696, 0.496, 0.3449], ["P", "2i", 0.0291, 0.9132, 0.1523], ["P", "2i", 0.0907, 0.7312, 0.7862], ["P", "2i", 0.0892, 0.9149, 0.3493], ["P", "2i", 0.247, 0.6283, 0.2343], ["P", "2i", 0.1937, 0.4147, 0.6636], ["P", "2i", 0.2485, 0.7981, 0.6422], ["P", "2i", 0.2862, 0.4346, 0.8664], ["P", "2i", 0.3247, 0.0105, 0.1056], ["P", "2i", 0.334, 0.6839, 0.9298], ["P", "2i", 0.369, 0.8544, 0.3711], ["P", "2i", 0.3955, 0.2648, 0.1463], ["P", "2i", 0.4422, 0.6463, 0.654], ["P", "2i", 0.4445, 0.0336, 0.7486]], "relaxed_in": "r²SCAN+rVV10", "starting_structure": "a guess, made by putting other elements into another crystal's structure, and relaxing or resizing it with learned potentials"}, "ground_state": {"method": "r²SCAN+rVV10", "program": "our DFT code", "energy_above_hull_meV_per_atom": 36, "magnetic_order": "none"}, "notes_on_the_results": {"notes": ["The remaining notes are on the crystal's structure and ground state.", "The crystal's relaxation moved far from the starting structure.", "In r²SCAN+rVV10, a gap as narrow as this crystal's is often half the real one, or less."]}, "run_times": {"this_property": ["Our DFT code, r²SCAN+rVV10 single point with Bader charges (32 atoms, 72 k-points): 41 s on 16 vCPUs (Intel Xeon)."]}}